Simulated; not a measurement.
{"material": "R-3m BaNiF₆(11-20) on P2₁/c NdCuS₂(001)", "family": "junctions of semiconductors and insulators", "design": {"substrate": "NdCuS2", "film": "BaNiF6", "fit": 1}, "method": "One abrupt interface between two stoichiometric slabs in vacuum, at 0 K, with the film strained to the substrate. Indices are on the axes of each space group's standard setting. Each crystal was relaxed beforehand in r²SCAN+rVV10 in VASP. The learned potential PET-MAD ranked its faces and endings, and with D3 chose the arrangement, and but for magnetic metals and some other magnets set the film's thinning and inner displacements and each slab's far face, which DFT holds as they are. r²SCAN+rVV10 in our DFT code (PAW, 480 eV, dipole correction) relaxed up to 6 Å on each side of the interface, and the same atoms of each slab alone, for up to three pairs of endings. The values are those of the pair with the highest work of separation less the cost of its two cuts, which is the potential's less what the bare slabs gain in DFT. Band edges are those of the unstrained bulk crystals in HSE06, plus any spin–orbit shift from r²SCAN in VASP, lined up by the atoms' potentials in each slab's middle, and followed to the interface along any field there.", "check_against_measurements": {"summary": "The valence offsets were compared with published measurements on 103 pairs, whatever face was measured, and the conduction offsets on 40, many of them derived from measured gaps. They were 0.91 and 0.93 eV off (root mean square). Half of the valence offsets were within 0.38 eV, but 19 missed by over 1 eV, and the worst by 3.9 eV. Sorted afterwards, those with a face that is said to be made neutral by a partly filled plane, or with a warning of a field, did no better than predicting no change, and those with a gap of over 6 eV were about 1.2 eV off. The work and the dipole are unchecked. About a fifth of the library was added after this comparison: most of its magnets, ordered alloys and semimetals, every crystal of over 24 atoms, and those with Pr, Nd or a noble gas.", "properties": {"valence offset": {"bar": "missed, with a mean error in a change of 0.92 eV, against a bar of 0.35 and 1.76 for predicting no change", "least_change_taken_as_resolved": "0.95 eV"}, "conduction offset": {"bar": "missed, with a mean error in a change of 0.70 eV, against a bar of 0.35 and 1.42 for predicting no change", "least_change_taken_as_resolved": "0.95 eV"}}}, "warnings": ["The 4f electrons of Nd are held in the core, as for a trivalent atom, by pslibrary's PAW files with an added f projector that was set by agreement with VASP.", "In real NdCuS₂, 4f levels can lie inside this gap, which may then be narrower, and neither code has them.", "Nothing tests how far the two crystals would react in time, or whether this interface could be grown. Other faces, endings or oxygen contents can give very different values."], "caution": "Some of these results are doubtful; see the notes after them.", "substrate": {"formula": "NdCuS2", "space_group": "P2_1/c", "lattice_lengths_A": [6.496, 7.172, 6.826], "face": "(001)", "cells_in_the_ending": 1, "outer_planes_before_relaxing": "S, Cu at 0.4 Å, NdS at 1.4 Å, NdS at 1.9 Å (the cut goes through a plane of S₂, and leaves it partly filled, with S)", "on_the_relaxed_bare_face": "each element's outermost atom lies at a depth of 0.0 Å for S, 1.3 Å for Nd and 1.3 Å for Cu", "hse06_gap_eV": 2.07, "r2scan_rvv10_gap_without_spin_orbit_coupling_eV": 1.39, "spin_orbit_coupling_included": true, "bare_ionisation_energy_eV": 5.77, "bare_electron_affinity_eV": 3.7}, "film": {"formula": "BaNiF6", "space_group": "R-3m", "lattice_lengths_A": [7.248, 7.248, 6.913], "face": "(11-20)", "cells_in_the_ending": 1, "outer_planes_before_relaxing": "F₂, BaNiF₂ at 1.2 Å, F₂ at 2.5 Å", "on_the_relaxed_bare_face": "each element's outermost atom lies at a depth of 0.0 Å for F, 1.2 Å for Ni and 1.4 Å for Ba", "note": "The lattice lengths are the unstrained crystal's, and the bare levels the strained film's.", "hse06_gap_eV": 3.98, "r2scan_rvv10_gap_without_spin_orbit_coupling_eV": 2.13, "spin_orbit_coupling_included": true, "bare_ionisation_energy_eV": 10.55, "bare_electron_affinity_eV": 6.57}, "fit": "3 cells of BaNiF₆(11-20) on 2 of NdCuS₂(001), with [0001] along [010], in 93.2 Å² and 232 atoms; the film is strained by +3.8% and +3.5% in the plane and −2.3% along its normal", "values": {"valence_offset_eV": -3.17, "conduction_offset_eV": -1.26, "work_of_separation_J_per_m2": 1.61, "shortest_distance_across_A": 2.15, "interface_dipole_eV": 1.61, "alignment": "staggered (type II), with the lower conduction edge in BaNiF₆ and the higher valence edge in NdCuS₂"}, "standard_errors": {"valence_offset_eV": 0.2, "conduction_offset_eV": 0.2, "interface_dipole_eV": 0.2}, "definitions": {"valence_offset_eV": "The film's valence edge less the substrate's.", "conduction_offset_eV": "The film's conduction edge less the substrate's.", "work_of_separation_J_per_m2": "The energy to part the interface into two relaxed slabs, with the film still strained.", "shortest_distance_across_A": "The shortest distance between an atom of the substrate and one of the film.", "interface_dipole_eV": "How far joining raises the film's levels against the substrate's, from where a common vacuum level puts them.", "standard_errors": "Rough allowances for tied endings, a field in a slab, charge in r²SCAN's bands or a semimetal's gap on the k-mesh. They aren't statistical, and leave out the method's own error."}, "search": ["the learned potential PET-MAD, with D3's dispersion, relaxed 32 placings, and has a work of separation of 1.93 J/m² for this one", "NdCuS₂ ends, before relaxing and in one cell of its face, in S, Cu at 0.4 Å, NdS at 1.4 Å, NdS at 1.9 Å (the cut goes through a plane of S₂, and leaves it partly filled, with S)", "BaNiF₆ ends, before relaxing and in one cell of its face, in F₂, BaNiF₂ at 1.2 Å, F₂ at 2.5 Å", "the potential has no spin, and was given La in place of Nd"], "other_endings": [], "bonding": "shortest distance across 2.15 Å (Ni–S, the film's atom first); contacts within 1.17 times their covalent radii and 0.7 Å of both atoms' shortest: Ni–S 1.1 per nm² at 2.15 Å, F–Nd 12.9 per nm² at 2.17–2.46 Å", "structure": {"cell_A": [[0.0, 7.172, 0.0], [-12.991, 0.0, 0.0], [0.0, 0.0, 56.0]], "symbols": "S Cu Nd S S Nd Cu S S Cu Nd S S Nd Cu S S Cu Nd S S Nd Cu S S Cu Nd S S Nd Cu S S Cu Nd S S Nd Cu S S Cu Nd S S Nd Cu S S Cu Nd S S Nd Cu S S Cu Nd S S Nd Cu S S Cu Nd S S Nd Cu S S Cu Nd S S Nd Cu S S Cu Nd S S Nd Cu S S Cu Nd S S Nd Cu S S Cu Nd S S Nd Cu S S Cu Nd S S Nd Cu S F F Ba Ni F F F F F F Ba Ni F F F F F F Ba Ni F F F F F F Ba Ni F F F F F F Ba Ni F F F F F F Ba Ni F F F F F F Ba Ni F F F F F F Ba Ni F F F F F F Ba Ni F F F F F F Ba Ni F F F F F F Ba Ni F F F F F F Ba Ni F F F F F F Ba Ni F F F F F F Ba Ni F F F F F F Ba Ni F F F F", "substrate_atoms": 112, "positions_from_the_learned_potential_A": [[-3.89, 5.08, 6.86], [-5.52, 4.68, 8.41], [-4.56, 0.26, 8.2], [-0.68, 6.42, 8.48], [-6.24, 2.6, 8.64], [-2.19, 4.09, 8.85], [-0.87, 1.14, 9.98], [-3.09, 1.67, 10.14], [-4.25, 5.56, 10.3], [-6.51, 6.02, 10.7], [-5.11, 3.18, 11.63], [-1.22, 4.41, 11.86], [-0.13, 0.83, 12.21], [-2.72, 6.82, 12.36], [-1.36, 2.46, 13.33], [-3.59, 1.97, 13.72], [-4.71, 5.2, 13.74], [-0.43, 4.71, 14.13], [-5.58, 0.37, 15.07], [-1.68, 6.35, 15.24], [-0.59, 2.76, 15.6], [-3.19, 3.96, 15.77], [-1.83, 1.12, 16.71], [-4.06, 1.62, 17.1], [-5.18, 5.56, 17.12], [-0.9, 6.05, 17.51], [-6.05, 3.22, 18.45], [-2.15, 4.41, 18.62], [-1.06, 0.83, 18.98], [-3.66, 6.8, 19.15], [-2.3, 2.46, 20.1], [-4.53, 1.97, 20.48], [-5.65, 5.2, 20.5], [-1.37, 4.71, 20.89], [-0.02, 0.37, 21.83], [-2.62, 6.35, 22.0], [-1.53, 2.76, 22.36], [-4.13, 3.96, 22.54], [-2.77, 1.12, 23.48], [-5.0, 1.62, 23.86], [-6.12, 5.56, 23.88], [-1.84, 6.05, 24.27], [-0.35, 3.26, 25.44], [-3.04, 4.41, 25.37], [-1.93, 0.84, 25.58], [-4.58, 6.81, 26.03], [-3.16, 2.49, 26.76], [-5.34, 1.99, 27.53], [-12.85, 5.21, 27.61], [-2.02, 4.7, 27.57], [-0.56, 0.23, 29.63], [-3.16, 6.27, 28.63], [-2.12, 2.83, 28.86], [-4.74, 4.23, 29.93], [-3.64, 1.21, 28.85], [-4.66, 1.35, 30.73], [-10.39, 5.08, 6.86], [-12.02, 4.68, 8.41], [-11.06, 0.26, 8.2], [-7.17, 6.42, 8.48], [-12.74, 2.6, 8.64], [-8.69, 4.09, 8.85], [-7.37, 1.14, 9.98], [-9.59, 1.67, 10.14], [-10.75, 5.56, 10.3], [-0.01, 6.02, 10.7], [-11.61, 3.18, 11.63], [-7.72, 4.41, 11.86], [-6.62, 0.83, 12.21], [-9.22, 6.82, 12.36], [-7.86, 2.46, 13.33], [-10.08, 1.97, 13.72], [-11.2, 5.2, 13.74], [-6.93, 4.71, 14.13], [-12.07, 0.37, 15.07], [-8.18, 6.35, 15.24], [-7.08, 2.76, 15.6], [-9.68, 3.96, 15.77], [-8.33, 1.12, 16.71], [-10.55, 1.62, 17.1], [-11.67, 5.56, 17.12], [-7.4, 6.05, 17.51], [-12.54, 3.22, 18.45], [-8.65, 4.41, 18.62], [-7.55, 0.83, 18.98], [-10.15, 6.8, 19.15], [-8.8, 2.46, 20.1], [-11.02, 1.97, 20.48], [-12.14, 5.2, 20.5], [-7.87, 4.71, 20.89], [-6.52, 0.37, 21.83], [-9.12, 6.35, 22.0], [-8.02, 2.76, 22.36], [-10.62, 3.96, 22.54], [-9.27, 1.12, 23.48], [-11.49, 1.62, 23.86], [-12.61, 5.56, 23.88], [-8.34, 6.05, 24.27], [-6.9, 3.26, 25.51], [-9.53, 4.42, 25.39], [-8.43, 0.81, 25.59], [-11.1, 6.76, 26.05], [-9.83, 2.37, 26.66], [-11.97, 1.85, 27.43], [-6.41, 5.31, 27.56], [-8.64, 4.88, 27.59], [-7.23, 0.42, 29.57], [-9.8, 6.35, 28.82], [-8.69, 2.82, 28.6], [-10.57, 4.2, 30.8], [-10.4, 1.35, 28.98], [-11.37, 1.46, 30.92], [-5.49, 2.18, 49.1], [-4.15, 7.15, 49.14], [-0.45, 2.26, 47.77], [-4.79, 1.08, 47.92], [-6.26, 0.04, 47.91], [-3.32, 2.11, 47.96], [-4.06, 7.15, 46.68], [-5.46, 2.16, 46.64], [-7.71, 6.93, 45.49], [-1.94, 2.4, 45.52], [-2.62, 7.05, 44.32], [-2.63, 3.47, 44.27], [-4.06, 2.41, 44.25], [-5.53, 6.93, 44.32], [-1.88, 2.4, 43.06], [-7.65, 6.94, 43.04], [-5.52, 2.16, 41.96], [-4.09, 0.01, 41.98], [-0.45, 2.28, 40.74], [-4.79, 1.08, 40.74], [-6.21, 0.0, 40.72], [-3.37, 2.17, 40.76], [-4.05, 0.01, 39.52], [-5.48, 2.16, 39.5], [-7.69, 6.94, 38.42], [-1.93, 2.4, 38.44], [-2.59, 7.05, 37.37], [-2.63, 3.48, 37.21], [-4.12, 2.47, 37.12], [-5.46, 6.88, 37.17], [-1.96, 2.31, 36.04], [-7.55, 7.02, 35.92], [-3.31, 2.67, 33.09], [-2.72, 0.17, 33.99], [-4.78, 4.96, 33.89], [-3.56, 0.83, 32.47], [-5.12, 0.38, 33.25], [-1.86, 0.87, 31.55], [-3.71, 5.3, 31.55], [-6.21, 5.86, 30.58], [-9.82, 4.57, 49.1], [-8.48, 2.37, 49.14], [-4.78, 4.65, 47.77], [-9.12, 3.47, 47.92], [-10.59, 2.43, 47.91], [-7.66, 4.51, 47.96], [-8.39, 2.37, 46.68], [-9.79, 4.55, 46.64], [-12.04, 2.15, 45.49], [-6.27, 4.79, 45.52], [-6.95, 2.27, 44.32], [-6.96, 5.86, 44.27], [-8.39, 4.8, 44.25], [-9.86, 2.14, 44.32], [-6.21, 4.79, 43.06], [-11.98, 2.16, 43.04], [-9.85, 4.55, 41.96], [-8.42, 2.4, 41.98], [-4.78, 4.67, 40.74], [-9.12, 3.47, 40.74], [-10.54, 2.39, 40.72], [-7.7, 4.56, 40.76], [-8.38, 2.4, 39.52], [-9.81, 4.55, 39.5], [-12.02, 2.16, 38.42], [-6.26, 4.79, 38.44], [-6.96, 2.3, 37.35], [-6.94, 5.88, 37.19], [-8.41, 4.86, 37.07], [-9.81, 2.12, 37.12], [-6.22, 4.74, 36.01], [-11.93, 2.13, 35.89], [-7.53, 5.37, 33.41], [-7.29, 2.62, 34.17], [-8.97, 0.37, 33.83], [-7.77, 3.54, 32.69], [-9.54, 3.21, 32.98], [-6.06, 3.53, 32.0], [-7.98, 1.17, 31.5], [-8.31, 4.35, 31.15], [-1.16, 6.96, 49.1], [-12.81, 4.76, 49.14], [-9.11, 7.04, 47.77], [-0.46, 5.86, 47.92], [-1.93, 4.82, 47.91], [-11.99, 6.9, 47.96], [-12.72, 4.76, 46.68], [-1.13, 6.94, 46.64], [-3.38, 4.54, 45.49], [-10.6, 0.01, 45.52], [-11.28, 4.66, 44.32], [-11.29, 1.08, 44.27], [-12.72, 0.02, 44.25], [-1.2, 4.54, 44.32], [-10.54, 0.01, 43.06], [-3.32, 4.55, 43.04], [-1.19, 6.94, 41.96], [-12.75, 4.79, 41.98], [-9.11, 7.06, 40.74], [-0.46, 5.86, 40.74], [-1.88, 4.78, 40.72], [-12.03, 6.95, 40.76], [-12.71, 4.79, 39.52], [-1.15, 6.94, 39.5], [-3.36, 4.55, 38.42], [-10.59, 0.01, 38.44], [-11.3, 4.67, 37.33], [-11.27, 1.08, 37.17], [-12.74, 0.04, 37.1], [-1.16, 4.5, 37.18], [-10.52, 7.15, 35.95], [-3.23, 4.61, 35.94], [-12.64, 7.07, 33.75], [-12.02, 4.57, 34.8], [-0.77, 2.22, 33.88], [-12.48, 5.41, 33.17], [-1.18, 4.99, 33.4], [-10.71, 5.77, 32.65], [-12.28, 3.76, 32.37], [-12.59, 5.7, 30.81]], "relaxed_positions_A": [[-3.89, 5.08, 6.86], [-5.52, 4.68, 8.41], [-4.56, 0.26, 8.2], [-0.68, 6.42, 8.48], [-6.24, 2.6, 8.64], [-2.19, 4.09, 8.85], [-0.87, 1.14, 9.98], [-3.09, 1.67, 10.14], [-4.25, 5.56, 10.3], [-6.51, 6.02, 10.7], [-5.11, 3.18, 11.63], [-1.22, 4.41, 11.86], [-0.13, 0.83, 12.21], [-2.72, 6.82, 12.36], [-1.36, 2.46, 13.33], [-3.59, 1.97, 13.72], [-4.71, 5.2, 13.74], [-0.43, 4.71, 14.13], [-5.58, 0.37, 15.07], [-1.68, 6.35, 15.24], [-0.59, 2.76, 15.6], [-3.19, 3.96, 15.77], [-1.83, 1.12, 16.71], [-4.06, 1.62, 17.1], [-5.18, 5.56, 17.12], [-0.9, 6.05, 17.51], [-6.05, 3.22, 18.45], [-2.15, 4.41, 18.62], [-1.06, 0.83, 18.98], [-3.66, 6.8, 19.15], [-2.3, 2.46, 20.1], [-4.53, 1.97, 20.48], [-5.65, 5.2, 20.5], [-1.37, 4.71, 20.89], [-0.02, 0.37, 21.83], [-2.62, 6.35, 22.0], [-1.53, 2.76, 22.36], [-4.13, 3.96, 22.54], [-2.77, 1.12, 23.48], [-5.0, 1.62, 23.86], [-6.12, 5.56, 23.88], [-1.84, 6.05, 24.27], [-0.37, 3.24, 25.36], [-3.04, 4.38, 25.34], [-1.95, 0.84, 25.58], [-4.57, 6.79, 25.97], [-3.17, 2.48, 26.75], [-5.39, 1.92, 27.42], [-12.88, 5.19, 27.53], [-2.04, 4.68, 27.55], [-0.6, 0.18, 29.57], [-3.23, 6.29, 28.52], [-2.16, 2.87, 28.88], [-4.79, 4.24, 29.94], [-3.64, 1.24, 28.82], [-4.71, 1.45, 30.68], [-10.39, 5.08, 6.86], [-12.02, 4.68, 8.41], [-11.06, 0.26, 8.2], [-7.17, 6.42, 8.48], [-12.74, 2.6, 8.64], [-8.69, 4.09, 8.85], [-7.37, 1.14, 9.98], [-9.59, 1.67, 10.14], [-10.75, 5.56, 10.3], [-0.01, 6.02, 10.7], [-11.61, 3.18, 11.63], [-7.72, 4.41, 11.86], [-6.62, 0.83, 12.21], [-9.22, 6.82, 12.36], [-7.86, 2.46, 13.33], [-10.08, 1.97, 13.72], [-11.2, 5.2, 13.74], [-6.93, 4.71, 14.13], [-12.07, 0.37, 15.07], [-8.18, 6.35, 15.24], [-7.08, 2.76, 15.6], [-9.68, 3.96, 15.77], [-8.33, 1.12, 16.71], [-10.55, 1.62, 17.1], [-11.67, 5.56, 17.12], [-7.4, 6.05, 17.51], [-12.54, 3.22, 18.45], [-8.65, 4.41, 18.62], [-7.55, 0.83, 18.98], [-10.15, 6.8, 19.15], [-8.8, 2.46, 20.1], [-11.02, 1.97, 20.48], [-12.14, 5.2, 20.5], [-7.87, 4.71, 20.89], [-6.52, 0.37, 21.83], [-9.12, 6.35, 22.0], [-8.02, 2.76, 22.36], [-10.62, 3.96, 22.54], [-9.27, 1.12, 23.48], [-11.49, 1.62, 23.86], [-12.61, 5.56, 23.88], [-8.34, 6.05, 24.27], [-6.88, 3.24, 25.39], [-9.51, 4.41, 25.4], [-8.46, 0.82, 25.62], [-11.11, 6.74, 26.01], [-9.78, 2.41, 26.74], [-11.97, 1.83, 27.36], [-6.38, 5.23, 27.49], [-8.62, 4.82, 27.6], [-7.21, 0.32, 29.36], [-9.83, 6.33, 28.76], [-8.73, 2.82, 28.71], [-10.64, 4.23, 30.78], [-10.41, 1.34, 28.97], [-11.51, 1.51, 30.86], [-5.47, 2.19, 49.04], [-4.13, 7.17, 49.08], [-0.44, 2.28, 47.7], [-4.78, 1.09, 47.86], [-6.24, 0.05, 47.84], [-3.31, 2.13, 47.9], [-4.05, 7.17, 46.61], [-5.44, 2.18, 46.57], [-7.69, 6.95, 45.42], [-1.93, 2.41, 45.46], [-2.61, 7.07, 44.25], [-2.61, 3.49, 44.21], [-4.04, 2.42, 44.19], [-5.51, 6.94, 44.26], [-1.87, 2.41, 43.0], [-7.64, 6.95, 42.97], [-5.51, 2.17, 41.89], [-4.08, 0.02, 41.92], [-0.44, 2.29, 40.67], [-4.77, 1.1, 40.67], [-6.19, 0.02, 40.65], [-3.35, 2.18, 40.69], [-4.03, 0.02, 39.46], [-5.47, 2.17, 39.43], [-7.67, 6.96, 38.35], [-1.91, 2.42, 38.38], [-2.58, 7.06, 37.25], [-2.63, 3.48, 37.14], [-4.11, 2.46, 37.08], [-5.44, 6.93, 37.1], [-1.95, 2.31, 35.96], [-7.55, 7.1, 35.85], [-3.29, 2.69, 33.06], [-2.75, 0.17, 33.92], [-4.71, 5.03, 33.8], [-3.58, 0.83, 32.4], [-5.14, 0.4, 33.19], [-1.89, 0.81, 31.45], [-3.61, 5.25, 31.45], [-6.15, 5.94, 30.52], [-9.8, 4.58, 49.04], [-8.46, 2.39, 49.08], [-4.77, 4.67, 47.7], [-9.11, 3.48, 47.86], [-10.57, 2.45, 47.84], [-7.64, 4.52, 47.9], [-8.38, 2.39, 46.61], [-9.77, 4.57, 46.57], [-12.02, 2.17, 45.42], [-6.26, 4.81, 45.46], [-6.94, 2.29, 44.25], [-6.94, 5.88, 44.21], [-8.37, 4.81, 44.19], [-9.84, 2.16, 44.26], [-6.2, 4.8, 43.0], [-11.97, 2.17, 42.97], [-9.84, 4.57, 41.89], [-8.41, 2.42, 41.92], [-4.77, 4.68, 40.67], [-9.1, 3.49, 40.67], [-10.52, 2.41, 40.65], [-7.68, 4.57, 40.69], [-8.36, 2.41, 39.46], [-9.8, 4.56, 39.43], [-12.0, 2.17, 38.35], [-6.24, 4.81, 38.38], [-6.94, 2.34, 37.26], [-6.92, 5.9, 37.11], [-8.39, 4.87, 37.02], [-9.79, 2.15, 37.06], [-6.2, 4.77, 35.92], [-11.94, 2.14, 35.84], [-7.43, 5.41, 33.44], [-7.37, 2.59, 33.92], [-8.91, 0.32, 33.68], [-7.81, 3.62, 32.53], [-9.56, 3.16, 32.72], [-6.06, 3.68, 31.91], [-8.03, 0.94, 31.28], [-8.38, 4.6, 31.1], [-1.14, 6.97, 49.04], [-12.8, 4.78, 49.08], [-9.1, 7.06, 47.7], [-0.45, 5.87, 47.86], [-1.91, 4.84, 47.84], [-11.97, 6.91, 47.9], [-12.71, 4.78, 46.61], [-1.11, 6.96, 46.57], [-3.36, 4.56, 45.42], [-10.59, 0.02, 45.46], [-11.27, 4.68, 44.25], [-11.27, 1.09, 44.21], [-12.7, 0.03, 44.19], [-1.18, 4.55, 44.26], [-10.53, 0.02, 43.0], [-3.3, 4.56, 42.97], [-1.18, 6.96, 41.89], [-12.74, 4.81, 41.92], [-9.1, 7.07, 40.67], [-0.44, 5.88, 40.67], [-1.86, 4.8, 40.65], [-12.01, 6.96, 40.69], [-12.69, 4.8, 39.46], [-1.14, 6.95, 39.43], [-3.34, 4.57, 38.35], [-10.57, 0.02, 38.38], [-11.29, 4.68, 37.21], [-11.26, 1.08, 37.1], [-12.73, 0.03, 37.05], [-1.16, 4.52, 37.12], [-10.52, 7.17, 35.86], [-3.26, 4.62, 35.87], [-12.62, 7.12, 33.68], [-12.0, 4.55, 34.76], [-0.78, 2.24, 33.77], [-12.48, 5.44, 33.13], [-1.18, 5.04, 33.39], [-10.71, 5.75, 32.6], [-12.29, 3.8, 32.33], [-12.59, 5.67, 30.66]], "largest_force_eV_per_A": 0.05}, "notes_on_the_results": {"warnings": ["NdCuS₂'s bare levels, and so the dipole, are those of its partly filled plane, and may be far from a real surface's. So may the line-up, where the crystals hardly bond.", "The slab of BaNiF₆ carries a field, by which its levels are put 0.17 eV lower at the interface than in its middle. The values are less sure for that.", "In the slab of BaNiF₆, the elements' potentials have shifted from the bulk's by amounts that differ by 0.46 eV, and their mean places its edges.", "In r²SCAN's narrower gaps the two crystals' bands overlap, so charge that passes between them may make the offsets too small.", "The joined cell has rearranged, moving an atom of Nd in NdCuS₂ by 1.8 Å and an atom of F in BaNiF₆ by 3.9 Å, and another search could end elsewhere.", "The crystals have begun to react or mix, and the values include that. These atoms have lost at least half of their shortest bonds to their own crystal, and are bonded to the other: 4 F of BaNiF₆ (from Ni to Nd)."]}, "run_times": ["structure search with the learned potential PET-MAD and D3 (232 atoms): 786 s on 16 vCPUs (AMD EPYC).", "r²SCAN+rVV10 potentials and edges of a bulk crystal in our DFT code, 2 runs (8 to 16 atoms): 6 to 11 s each on 16 vCPUs (AMD EPYC, Intel Xeon).", "HSE06 band edges of a bulk crystal in our DFT code (16 atoms): 49 s on 16 vCPUs (Intel Xeon).", "HSE06 band edges of a bulk crystal in our DFT code (8 atoms): 9 s on 16 vCPUs (AMD EPYC).", "r²SCAN+rVV10 relaxation of a slab in our DFT code, 3 runs (112 to 232 atoms): 85 to 1,613 s each on 16 vCPUs (Intel Xeon).", "r²SCAN+rVV10 single point of a slab in our DFT code, 3 runs (112 to 232 atoms): 109 to 989 s each on 16 vCPUs (Intel Xeon)."]}